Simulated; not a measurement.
{"reaction": "Ta(CH3)3Cl2 + NH2 → Ta(CH2)(CH3)2Cl2 + NH3", "what": "Abstraction in the gas: NH2 takes H from C.", "about": "One reaction of two uncharged molecules in the gas. The first is a precursor for atomic layer or chemical vapour deposition, a fragment of one or the product of its earlier exchanges, and the other a co-reactant, etchant, by-product or radical that it may meet. Such reactions run where doses overlap, and are only analogues of those on a surface. The reaction was listed by rule, so the same pair may react faster in another way, and its molecules may never have been made. Each is taken as a monomer, though some, such as BH3 and many of Al's, dimerise. Formulas show which atoms are joined, and no multiple bonds.", "method": {"program": "PySCF 2.15.1, in Gaussian basis sets with density fitting. Elements beyond Kr have scalar-relativistic core potentials, and lighter ones no relativity.", "search": "The learned potential OrbMol-v2 searched each molecule's shapes, conformers and spins. It sought the path from random guesses with the bonds half made, and by drawing the free molecules together, and followed each saddle down on both sides. Isomers of one complex are taken to interconvert freely.", "structures": "The lowest few forms of each molecule and the lowest path's saddles were relaxed in ωB97X-D3(BJ), in def2-TZVP with def2-SVP on C and H. So were that path's intermediates, and the reactants' complex and the deepest one where the potential binds them by over 34 kJ/mol, in one whole spin. That functional also gave the harmonic vibrations (by finite differences), the dipoles, the Mayer bond orders and the Hirshfeld charges, whose free atoms are spherical, spin-restricted Hartree–Fock ones.", "energies": "Single points on those structures in def2-TZVPD, with no counterpoise correction. ωB97M-V is the main method, and each molecule has the spin that is lowest in it. Open shells are unrestricted, and so is a singlet saddle, pair's complex or molecule with a partly filled d shell, where ωB97X-D3(BJ) finds that lower. Those states were tested for stability only in that functional, from which the others start. The d⁰ molecules of Cr, Ru and Os were tested too, unless a doubt says otherwise, but are taken as open shells only where all four functionals prefer that by 8 kJ/mol or more, since exact exchange favours it. Other singlet molecules are restricted and untested. r²SCAN has no exact exchange, and usually puts barriers too low. Spin–orbit coupling is left out, but for the levels of free O, OH and halogen atoms, which are from separate first-order PBE0 runs in our DFT code.", "CCSD(T)": "On restricted Hartree–Fock orbitals with a frozen core, in def2-TZVPP, plus MP2's change on going to def2-QZVPP. It isn't extrapolated to a complete basis. Transition metals' outer s and p shells, and the d shells of Ga to Br and In to I, are correlated in these valence bases with no counterpoise correction, which overbinds their saddles and complexes (by up to 26 kJ/mol, or 39%, in a few tests in MP2).", "thermal_terms": "Ideal gases at 1 bar, of rigid rotors with unscaled harmonic vibrations, each in one conformer. The entropy of modes under about 100 cm⁻¹ is damped by Grimme's formula. All the methods share these terms.", "rates": "Transition-state theory from the free reactants over each saddle, with Eckart's tunnelling. That is in series with their meeting, as hard spheres 5 Å across, and with the products' parting, by detailed balance with such a meeting (or for a single product, with its falling apart at kT/h). They're forward rates, in the limit of high pressure, with any complex in a steady state. An error of 10 kJ/mol changes one eightfold at 300 °C. The shared entropies' error can be tenfold too, and isn't in the spread."}, "known_errors": ["Against measurements on small molecules, ωB97M-V missed three of our five marks. Its reaction enthalpies are off by 7 kJ/mol on average (8%) in 27 cases with no transition metal, which passed, and by 20 (24%) in 14 with one, which missed. Its 16 rates of abstraction are off threefold on average, which passed. Its 12 other rates are off twentyfold, and their changes between like cases by 106%, which missed. The worst are its only two of transition metals: Ti(NMe2)4 with NH3 is ten million times too slow, for no known reason, and Fe(CO)4 with H2, which changes spin, 20,000 times too fast. Its 20 activation energies are off by 7 kJ/mol (42%), which missed. In that order CCSD(T), which lacks that Ti case, is off by 6%, 16%, elevenfold, eightfold and 21%. Four more cases have no calculated rate. Nearly all the rates are of silanes and germanes, and none is of Mo, W, Ru, Rh or Ir, nor of an exchange between centres, a silylation, an addition to an oxo or a transfer of O.", "In 47 random cases with a rate, most of them small, a separate search from other random starts gave one over ten times higher in 1 (2%), by 300,000 times, and over ten times lower in 2.", "DFT refines only the potential's lowest saddle for a stage, unless that fails. "], "molecules": {"Ta(CH3)3Cl2": {"spin": "singlet", "reacting_bonds": ["C–H 1.10 Å, order 0.93"], "charges_e": ["Ta +0.68", "C -0.27"], "dipole_D": 0.05, "symmetry_number": 6}, "NH2": {"spin": "doublet", "dipole_D": 1.95, "symmetry_number": 2}, "Ta(CH2)(CH3)2Cl2": {"search": "This form is from a further search, which made its ligands change places. It's 20 kJ/mol under the first search's in ωB97M-V, from which the path was sought.", "spin": "doublet", "charges_e": ["Ta +0.65"], "dipole_D": 0.53, "symmetry_number": 2}, "NH3": {"spin": "singlet", "reacting_bonds": ["N–H 1.01 Å, order 1.00"], "charges_e": ["N -0.33"], "dipole_D": 1.7, "symmetry_number": 3}}, "reaction_enthalpy_at_298_K_kJ_mol": {"ωB97M-V": -40.2, "PW6B95-D3(BJ)": -43.0, "PBE0-D3(BJ)": -42.3, "r²SCAN-D4": -42.8, "CCSD(T)": -39.0, "range": "4.0 kJ/mol, 10% of their mean size", "signs": "agree"}, "of_which_zero_point_kJ_mol": 5.4, "reaction_entropy_at_298_K_J_mol_K": 14.5, "ωB97M-V_reaction_free_energy_at_1_bar_kJ_mol": {"100 °C": -45.7, "200 °C": -47.3, "300 °C": -48.9, "400 °C": -50.5}, "paths": [{"whole_spin": "doublet", "tries": 224, "path": "The lowest found. A lower one may exist.", "stages": [{"saddle_between": "the reactants' complex and the products' complex, by descents on the potential, whose saddle is like this one", "imaginary_mode_cm-1": "1112i", "enthalpy_over_the_free_reactants_at_298_K_kJ_mol": {"ωB97M-V": 16.8, "PW6B95-D3(BJ)": 16.3, "PBE0-D3(BJ)": 10.8, "r²SCAN-D4": 4.1, "range": "12.7 kJ/mol, 106% of their mean size", "signs": "agree"}, "of_which_zero_point_kJ_mol": 6.1, "entropy_at_298_K_J_mol_K": -158.0, "parting": ["C–H 1.30 Å, order 0.53"], "forming": ["N–H 1.43 Å, order 0.35"], "other_bonds_between_the_two": ["Ta–N 2.17 Å, order 0.70"], "charge_on_the_first_reactants_atoms_e": 0.06, "spin_on_them": 0.86, "structure_Å": "Ta 0.00 0.00 0.00; C -1.63 1.45 -0.79; H -2.29 1.94 -0.06; H -0.40 1.90 -0.79; H -2.09 1.31 -1.77; C -1.89 -1.01 0.34; H -1.72 -1.70 1.18; H -2.09 -1.62 -0.56; H -2.79 -0.41 0.55; C 0.39 -0.28 -2.12; H 1.46 -0.49 -2.29; H -0.17 -1.19 -2.40; H 0.08 0.53 -2.80; Cl 0.09 1.10 2.07; Cl 1.19 -1.93 0.43; N 1.00 1.85 -0.56; H 1.43 2.01 -1.46; H 1.22 2.57 0.11"}], "lowest_complexes_found": [{"what": "the reactants' complex", "enthalpy_over_the_free_reactants_at_298_K_kJ_mol": {"ωB97M-V": -110.2, "PW6B95-D3(BJ)": -110.2, "PBE0-D3(BJ)": -105.4, "r²SCAN-D4": -111.9, "range": "6.5 kJ/mol, 6% of their mean size", "signs": "agree"}, "entropy_at_298_K_J_mol_K": -122.4, "parting": ["C–H 1.10 Å, order 0.95"], "forming": ["N–H 2.68 Å, order 0.00"], "other_bonds_between_the_two": ["Ta–N 1.98 Å, order 1.27"], "charge_on_the_first_reactants_atoms_e": 0.09, "spin_on_them": 1.0}, {"what": "the products' complex", "enthalpy_over_the_free_reactants_at_298_K_kJ_mol": {"ωB97M-V": -88.7, "PW6B95-D3(BJ)": -81.8, "PBE0-D3(BJ)": -82.1, "r²SCAN-D4": -79.9, "range": "8.8 kJ/mol, 11% of their mean size", "signs": "agree"}, "entropy_at_298_K_J_mol_K": -139.7, "parting": ["C–H 2.89 Å, order 0.00"], "forming": ["N–H 1.02 Å, order 0.96"], "other_bonds_between_the_two": ["Ta–N 2.34 Å, order 0.44"], "charge_on_the_first_reactants_atoms_e": -0.12, "spin_on_them": 0.99}]}], "rates": {"°C": [100, 200, 300, 400], "log10_rate_constant_cm3_per_molecule_and_s": {"ωB97M-V": [-16.6, -15.9, -15.4, -15.0], "PW6B95-D3(BJ)": [-16.5, -15.9, -15.4, -15.0], "PBE0-D3(BJ)": [-15.8, -15.3, -14.9, -14.6], "r²SCAN-D4": [-14.9, -14.6, -14.3, -14.1], "range": [1.7, 1.3, 1.1, 0.9]}, "ωB97M-V_log10_chance_per_collision": [-7.3, -6.7, -6.3, -5.9], "ωB97M-V_limited_at_300_°C_by": "a saddle", "ωB97M-V_tunnelling_factor_at_the_highest_saddle": [2.3, 1.7, 1.4, 1.3]}, "run_times": ["search over shapes, conformers and spins, with the learned potential OrbMol-v2, 4 runs (3 to 15 atoms): 9 to 43 s each on 4 vCPUs (AMD EPYC).", "ωB97X-D3(BJ) relaxations and vibrations, and single points in four functionals, in PySCF, 2 runs (14 to 15 atoms): 556 to 1,160 s each on 8 vCPUs (AMD EPYC, Intel Xeon).", "ωB97X-D3(BJ) relaxations and vibrations, and single points in four functionals, in PySCF, 2 runs (3 to 4 atoms): 12 to 16 s each on 4 vCPUs (AMD EPYC).", "search for a reaction's path, with the learned potential OrbMol-v2, 2 runs (18 atoms): 856 to 933 s each on 16 vCPUs (AMD EPYC).", "ωB97X-D3(BJ) saddle search and vibrations, and single points in four functionals, in PySCF (18 atoms): 2,373 s on 8 vCPUs (Intel Xeon).", "ωB97X-D3(BJ) relaxation of a complex, its vibrations, and single points in four functionals, in PySCF, 2 runs (18 atoms): 2,718 to 2,968 s each on 8 vCPUs (Intel Xeon).", "CCSD(T) in a triple-zeta basis, and MP2 in that and a quadruple-zeta one, in PySCF (15 atoms): 2,307 s on 16 vCPUs (AMD EPYC).", "CCSD(T) in a triple-zeta basis, and MP2 in that and a quadruple-zeta one, in PySCF, 2 runs (3 to 4 atoms): 8 to 11 s each on 4 vCPUs (AMD EPYC).", "search for forms with the ligands in other places, with the learned potential OrbMol-v2 (14 atoms): 40 s on 4 vCPUs (AMD EPYC).", "ωB97X-D3(BJ) relaxations and vibrations, and single points in four functionals, in PySCF (14 atoms): 742 s on 16 vCPUs (AMD EPYC).", "CCSD(T) in a triple-zeta basis, and MP2 in that and a quadruple-zeta one, in PySCF (14 atoms): 9,853 s on 32 vCPUs (Intel Xeon)."]}